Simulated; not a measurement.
{"what": "One Ar atom of 50 eV hits bare TiN(100), at 55° from the normal, as an ion from a plasma would", "aimed_at": "point 2 of an evenly scattered sequence, travelling at 36° from the x axis", "series": "Other records change one of the energy, the projectile, the angle, the aim and the surface.", "method": "Born–Oppenheimer dynamics on r²SCAN forces from plane-wave PAW DFT in VASP, at a cutoff of 400 eV, with the PAW files Ti_sv_GW, N_GW_new and Ar_GW, the Γ point, Gaussian smearing of 0.2 eV and no dipole correction. Our script moved the atoms by velocity Verlet, with a varying time step. The slab was relaxed in r²SCAN, to forces of 0.03 eV/Å, and starts at rest, with no thermal or zero-point motion. The Ar arrives as a neutral atom with 50 eV far from the surface, and stands for an ion that has been neutralised on its way in. The atoms at the slab's back are on weak springs, with friction and a mass of at least 16 daltons, so that they take up the shock as a deep solid would. Atoms over 5.3 Å to the side of the first contact have a weaker friction, which takes up what would have spread sideways, unless the projectile has touched them or they're off their sites. Spin-polarised states are tried as atoms come loose, but only for H and for those with two or more unpaired electrons when free, and not always for fast ones, which can be taken out from 1 Å beyond a bond's length. If a trial's state is lower, and the atom or group that gains the moment is loose, that gets the difference back as motion, having been pulled back by too high a state. Otherwise the difference is lost. Whatever comes clear of the slab is taken out of the cell, and its energy is corrected for the rest of its way by calculating it and the slab apart. The run ends 60 fs after the last atom had 1 eV or was on its way out, or at a limit of time or steps. It goes on for up to 510 fs after the hardest collision while a halogen, or a projectile heavier than He, is driven in and most of the energy is potential, since it may then rebound. If a bond has changed, an atom other than H is over 2 Å from its place, or the slab has gained or lost an atom, it's then relaxed with its back held, which is a sudden quench.", "surface": "The slab was cut from the bulk crystal, with 4 atomic layers. The lowest 2 are held at the bulk's places. For this impact it was repeated sideways, to 2.5 times the area and thickened by 2.1 Å of its crystal. The cell is Ti₁₀₀N₁₀₀, over 178 Å², and 8.5 Å thick. Here only 40 atoms count as its back, and the rest are free.", "known_errors": "This is one trajectory, and no yield or mean. The first collision changes smoothly with the aim and the energy, but what leaves and what damage stays can change wholly with a shift of a few tenths of an Å, as a real surface's vibrations would bring. The surface is undamaged, where one under a plasma is soon disordered. The electrons stay in their ground state, so an ion's neutralisation energy and any heating of the electrons are left out. Along the part of its path that lies no more than 1 Å outside the slab, Lindhard and Scharff's formula puts the projectile's loss to them at 0.9 eV (2% of its energy), which is only a rough guide for so slow an atom. The usual cells' sizes and frictions were tested with the learned potential NEP89 and a ZBL repulsion, on 780 impacts of Ar at 25 to 75 eV on 13 surfaces, against cells of about 800 to 1,500 atoms, which for the amorphous ones were wider but no deeper. The projectile's fate was the same in 97%, and the energy that it kept differed by a mean 0.4% of the impact's. Where either cell lost an atom off its top, both lost as many in about 70%. The counts of broken bonds differed by 28% of their mean. This sort of impact hasn't been checked against measurements.", "depths": "Depths count down from the host's top, which is the highest atom of its own elements in the slab at rest, outside any loose molecule, and are negative above that. Bonds are judged by distance.", "first_atoms_near_the_line_of_flight_in_r²SCAN": [{"atom": "N", "depth_Å": 0.0, "off_the_line_by_Å": 1.89, "bonded_to": "5 Ti", "its_shortest_bond_Å": 2.12, "Bader_charge_e": -1.77}, {"atom": "Ti", "depth_Å": 0.18, "off_the_line_by_Å": 1.72, "bonded_to": "5 N", "its_shortest_bond_Å": 1.99, "Bader_charge_e": 1.83}, {"atom": "N", "depth_Å": 0.0, "off_the_line_by_Å": 0.14, "bonded_to": "5 Ti", "its_shortest_bond_Å": 2.12, "Bader_charge_e": -1.77}, {"atom": "Ti", "depth_Å": 0.18, "off_the_line_by_Å": 1.7, "bonded_to": "5 N", "its_shortest_bond_Å": 1.99, "Bader_charge_e": 1.83}], "outcome_in_r²SCAN": "The Ar is reflected, and keeps 21.06 eV (42.1% of its energy). Nothing else leaves within 247 fs. No bond is left broken or new.", "the_trajectory_in_r²SCAN": {"fs": 247, "steps": 157, "the_projectile's_greatest_depth_Å": -0.95, "its_closest_approaches_Å": {"N": 1.46, "Ti": 1.93}, "what_came_clear": [{"what": "Ar", "through": "the top", "clear_after_fs": 111, "kinetic_energy_far_away_eV": 21.06, "degrees_from_the_normal": 51, "turned_by_degrees": 74, "cost_of_the_rest_of_its_way_when_taken_out_eV": 0.02}], "greatest_kinetic_energy_of_one_of_the_slab's_atoms_eV": {"Ti": {"in_the_trajectory": 2.72, "from_a_head-on_collision_of_two_free_atoms": 49.59}, "N": {"in_the_trajectory": 9.73, "from_a_head-on_collision_of_two_free_atoms": 38.44}}, "where_the_energy_is_at_the_end_eV": {"the_motion_of_all_that_left": 21.06, "the_motion_of_all_that_stayed": 7.57, "potential_energy": 10.17, "taken_up_by_friction": 11.03, "lost_by_the_total's_error": 0.16}, "some_steps": {"columns": ["fs", "the projectile's depth, Å", "its kinetic energy, eV", "its nearest atom, Å", "the slab's kinetic energy, eV", "the potential energy, eV"], "rows": [[0.8, -3.98, 50.03, "N 4.12", 0.0, -0.03], [5.0, -3.6, 49.98, "Ti 3.85", 0.0, -0.04], [9.2, -3.23, 49.95, "Ti 3.49", 0.0, -0.04], [13.4, -2.86, 49.85, "N 3.05", 0.0, 0.04], [17.6, -2.48, 49.4, "N 2.57", 0.01, 0.47], [21.8, -2.12, 48.18, "N 2.22", 0.07, 1.64], [26.1, -1.77, 46.35, "N 2.07", 0.43, 3.13], [30.5, -1.45, 43.57, "Ti 2.01", 1.02, 5.3], [43.0, -0.96, 25.62, "N 1.53", 8.84, 15.45], [60.7, -1.31, 20.24, "N 2.04", 11.88, 17.58], [86.8, -2.79, 21.02, "N 3.10", 11.6, 15.55], [106.1, -4.02, 21.08, "N 4.21", 13.63, 12.27], [146.4, null, null, null, 11.67, 11.4], [228.9, null, null, null, 7.24, 11.34]]}}, "the_hardest_collision": {"about": "The step with the greatest force on the projectile, before anything had left. Its potential energy counts from the slab at rest and the projectile far away, and is a single point in each method on r²SCAN's structures. ", "fs": 43.0, "depth_Å": -0.96, "nearest_atom": "N", "distance_Å": 1.53, "r²SCAN_force_eV_per_Å": 21.3, "the_projectile's_kinetic_energy_eV": 25.62, "potential_energy_eV": {"r²SCAN": 15.45, "r²SCAN+rVV10": 15.22, "PBEsol": 14.34, "RPBE": 16.06}, "the_methods'_spread": "1.72 eV, which is 3% of the impact's energy"}, "starting_structure": {"about": "36 atoms at and beneath the first contact, relaxed in r²SCAN. All places are in Cartesian Å, with x and y from the aim, and z from the host's top. The line of flight crosses x = y = 0 at z = 1.98.", "cell": [[12.673, 4.224, 0.0], [-4.224, 12.673, 0.0], [0.0, 0.0, 22.5]], "atoms": ["N 0.04 -0.63 0.00", "N -2.07 -2.74 0.00", "N -2.07 1.49 0.00", "N -4.18 -0.63 0.00", "N 2.15 -2.74 0.00", "N 2.15 1.49 0.00", "N 0.04 -4.85 0.00", "N 0.04 3.60 0.00", "Ti -2.07 -0.63 -0.18", "Ti 0.04 -2.74 -0.18", "Ti 0.04 1.49 -0.18", "Ti 2.15 -0.63 -0.18", "Ti -4.18 -2.74 -0.18", "Ti -4.18 1.49 -0.18", "Ti -2.07 -4.85 -0.18", "Ti -2.07 3.60 -0.18", "N -2.07 -0.63 -2.16", "N 0.04 -2.74 -2.16", "N 0.04 1.49 -2.16", "N 2.15 -0.63 -2.16", "N -4.18 -2.74 -2.16", "N -4.18 1.49 -2.16", "N -2.07 -4.85 -2.16", "N -2.07 3.60 -2.16", "Ti 0.04 -0.63 -2.18", "Ti -2.07 -2.74 -2.18", "Ti -2.07 1.49 -2.18", "Ti -4.18 -0.63 -2.18", "Ti 2.15 -2.74 -2.18", "Ti 2.15 1.49 -2.18", "Ti 0.04 -4.85 -2.18", "Ti 0.04 3.60 -2.18", "Ti -2.07 -0.63 -4.26", "Ti 0.04 -2.74 -4.26", "Ti 0.04 1.49 -4.26", "N 0.04 -0.63 -4.28"]}, "run_times": ["r²SCAN relaxation in VASP, 2 runs (200 atoms): 3,911 to 8,617 s each on 32 vCPUs (AMD EPYC).", "single points of a free atom or molecule in VASP, in several spin states (r²SCAN) (1 atoms): 32 s on 16 vCPUs (AMD EPYC).", "a leg of a r²SCAN trajectory in VASP, 6 runs (201 atoms): 5,323 to 12,351 s each on 32 vCPUs (AMD EPYC).", "single points in VASP (r²SCAN, r²SCAN+rVV10, PBEsol, RPBE), 2 runs (200 to 201 atoms): 2,329 to 4,559 s each on 32 vCPUs (AMD EPYC).", "single points of a free atom or molecule in VASP, in several spin states (r²SCAN, r²SCAN+rVV10, PBEsol, RPBE) (1 atoms): 54 s on 16 vCPUs (AMD EPYC).", "r²SCAN relaxation in VASP, after an impact (200 atoms): 7,571 s on 32 vCPUs (AMD EPYC).", "r²SCAN single point in VASP, with Bader's charges by critic2 (200 atoms): 1,158 s on 32 vCPUs (AMD EPYC)."]}